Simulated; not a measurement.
{"property": "segregation of a dopant, solute or vacancy to a planar fault", "host": "CdSe", "host_structure": "wurtzite", "fault": "I2 stacking fault on (0 0 0 1)", "guest": "Te on a site of Se, neutral", "series": ["Guests on sites of Se at the I2 stacking fault on (0 0 0 1) in wurtzite CdSe"], "definition": "A segregation energy is that of the cell with the guest at a site, less that with it at the reference, 13.7 Å from the fault's middle. A negative one means that the fault binds the guest. The record is for this charge alone, which needn't be the stable one.", "method": "r²SCAN in VASP 6.6.1, with plane waves and PAW, in a fixed periodic cell of 192 sites, in which the faults lie 28 Å apart and the guest 15.1 Å from its images. The learned potential PET-MAD, which knows no charge, relaxed 20 starts, with the guest or its neighbours pushed off each site. r²SCAN relaxed every atom, from each ideal site, shaken and without symmetry. It took the PAW files Se, Cd and Te_GW, and our own optimiser moved the atoms. Any Bader charges are critic2's, on VASP's grid, and any moments are within the PAW spheres. The plane waves had a cutoff of 350 eV, with Gaussian smearing of 0.01 eV, and energies are taken to zero width. The k-mesh was 2×2×1, shifted off Γ. Each final structure was run with and without spin, unless it had closed shells and a gap of over 0.4 eV, and the lower state kept. HSE06 and PBEsol repeated the main sites as single points on r²SCAN's structures, at 350 and 350 eV. The structures were scaled by 0.992 for PBEsol, which brings the pure host to that functional's own volume. HSE06 began from r²SCAN's spin, at the one k-point (¼, ¼, ¼) and with a coarser grid for the orbitals, and its energies add r²SCAN's change from those to its own mesh and grid. There is no spin–orbit coupling, and no vibration or temperature. Neighbours are listed out to 3.24 Å, or to 1.22 times the nearest one's distance if that is more. The clean fault's and the perfect crystal's values are from smaller cells, with their own meshes and cutoffs.", "known_errors": "No segregation energy has been checked against a measurement. Wider or longer cells moved ten guests' energies by 0.003 eV (3%) on average, and at most by 0.019. A search with about three times the starts, and harder shakes, changed one of 32 cases drawn at random by over 0.01 eV: an interstitial H, by 0.08. None of those guests had a lone pair. Any checks and tests that are quoted were made in another program, our DFT code, on like cells. On 33 cases in semiconductors, the two programs' segregation energies differed on average by 0.005 eV (2%) in r²SCAN and 0.004 (2%) in HSE06, and at most by 0.04 of 1.5 eV.", "segregation_energy_on_the_site_nearest_the_fault's_middle_eV": {"r2SCAN": -0.009, "HSE06": -0.011, "PBEsol": -0.007}, "agreement": "A method is within 0.01 of zero, so the sign is unsure. They span 0.004, or 44% of their mean size.", "sites": [{"height_ang": -0.44, "segregation_energy_eV": {"r2SCAN": -0.009, "HSE06": -0.011, "PBEsol": -0.007}, "r2SCAN": {"without_the_guest": {"stacking": "cubic", "neighbours_ang": "4 Cd at 2.660"}, "neighbours_ang": "3 Cd at 2.798, 1 Cd at 2.808", "move_off_the_site_ang": 0.0, "bader_charge_e": -0.6, "gap_on_a_mesh_that_misses_the_band_edges_eV": 1.77}}, {"height_ang": 3.1, "segregation_energy_eV": {"r2SCAN": -0.006, "HSE06": -0.007, "PBEsol": -0.006}, "r2SCAN": {"without_the_guest": {"stacking": "cubic", "neighbours_ang": "4 Cd at 2.662"}, "neighbours_ang": "4 Cd at 2.802", "move_off_the_site_ang": 0.0, "bader_charge_e": -0.6, "gap_on_a_mesh_that_misses_the_band_edges_eV": 1.78}}, {"height_ang": -3.98, "segregation_energy_eV": {"r2SCAN": -0.002}, "r2SCAN": {"without_the_guest": {"stacking": "hexagonal", "neighbours_ang": "3 Cd at 2.658, 1 Cd at 2.664"}, "neighbours_ang": "3 Cd at 2.799, 1 Cd at 2.803", "move_off_the_site_ang": 0.01, "bader_charge_e": -0.6, "gap_on_a_mesh_that_misses_the_band_edges_eV": 1.75}}, {"height_ang": -11.07, "segregation_energy_eV": {"r2SCAN": 0.0}, "r2SCAN": {"without_the_guest": {"stacking": "hexagonal", "neighbours_ang": "4 Cd at 2.661"}, "neighbours_ang": "3 Cd at 2.800, 1 Cd at 2.808", "move_off_the_site_ang": 0.01, "bader_charge_e": -0.6, "gap_on_a_mesh_that_misses_the_band_edges_eV": 1.74}}, {"height_ang": 13.74, "role": "the reference", "stands_at_eV": 0.0, "r2SCAN": {"without_the_guest": {"stacking": "hexagonal", "neighbours_ang": "4 Cd at 2.661"}, "neighbours_ang": "3 Cd at 2.799, 1 Cd at 2.806", "move_off_the_site_ang": 0.0, "bader_charge_e": -0.6, "gap_on_a_mesh_that_misses_the_band_edges_eV": 1.75}}], "change_in_the_fault's_energy_for_each_percent_of_those_sites_mJ_per_m2": {"about": "It's an estimate for dilute guests spread at random, with no segregation. One part sums the energies on the 3 atomic planes of Se nearest the fault, and is uncertain by about 0.1, from the reference alone. The other is from the fault's own stress, as each per cent changes the lattice by +0.065%, taken as alike along all axes.", "r2SCAN": -0.1, "its_parts": {"from_the_sites": -0.2, "from_the_lattice": 0.1}}, "relaxation_volume_at_the_reference_from_the_cell's_pressure_r2SCAN_ang3": 11.3, "clean_fault_r2SCAN": {"energy_mJ_per_m2": 1.7, "expansion_along_the_normal_ang": 0.0, "volume_for_each_site_ang3": 29.0}, "perfect_crystal_r2SCAN": {"space_group": "P6_3mc (186)", "unstrained_cell_to_which_the_indices_refer": {"a_ang": 4.347, "b_ang": 4.347, "c_ang": 7.089, "alpha": 90.0, "beta": 90.0, "gamma": 120.0}, "bulk_modulus_at_fixed_shape_and_sites_GPa": 52, "unstrained_gap_on_its_own_denser_mesh_eV": 1.08}, "structures_r2SCAN": {"about": "The atoms are those nearest the guest, in Å from it, with z along the fault's normal.", "cell_ang": [[13.04, -7.529, 0.0], [0.0, 15.057, 0.0], [-2.173, -1.255, 28.355]], "at_a_height_of_-0.44_ang": ["Te 0.000 0.000 0.000", "Cd 2.287 1.315 0.931", "Cd 0.000 -2.637 0.932", "Cd -2.287 1.319 0.934", "Cd 0.000 -0.003 -2.808", "Se 0.000 2.536 -3.578", "Se 2.198 3.797 -0.001", "Se -2.196 3.799 0.000", "Se -2.198 -1.272 -3.579", "Se 2.199 -1.272 -3.579", "Se -4.389 -0.001 0.000", "Se -2.191 -3.805 0.000", "Se 2.193 -3.804 0.000", "Se 4.392 -0.001 -0.001", "Se 2.200 1.266 3.587", "Se -2.197 1.267 3.588", "Se 0.001 -2.541 3.588"], "at_the_reference": ["Te 0.000 0.000 0.000", "Cd -2.284 -1.319 0.936", "Cd 0.000 2.638 0.936", "Cd 2.284 -1.319 0.936", "Cd 0.001 -0.001 -2.806", "Se 2.193 3.804 0.003", "Se 4.390 -0.003 0.003", "Se -2.196 -1.269 -3.584", "Se -2.198 -3.800 0.003", "Se 2.198 -3.801 0.003", "Se -4.390 -0.004 0.003", "Se -2.192 3.803 0.003", "Se 0.002 2.537 -3.584", "Se 2.199 -1.269 -3.584", "Se 2.196 -1.267 3.591", "Se -2.197 -1.266 3.592", "Se 0.000 2.537 3.592", "Cd -0.001 0.001 4.400"]}, "run_times": ["r²SCAN relaxation of the perfect crystal, in VASP (4 atoms): 225 s on 16 vCPUs (AMD EPYC).", "r²SCAN relaxation of a fault, with single points of it and of the perfect crystal, in VASP (16 atoms): 248 s on 32 vCPUs (AMD EPYC).", "a search of a guest's sites and forms on the learned potential PET-MAD (192 atoms): 106 s on 16 vCPUs (AMD EPYC).", "r²SCAN runs of the wide cell without a guest, in VASP, 2 runs (192 atoms): 2,006 to 6,526 s each on 32 vCPUs (AMD EPYC, Intel Xeon).", "r²SCAN relaxation and single point of a guest at one site, in VASP, 5 runs (192 atoms): 2,663 to 6,192 s each on 32 vCPUs (AMD EPYC, Intel Xeon).", "HSE06 single points on r²SCAN's structures, in VASP, 3 runs (192 atoms): 7,986 to 9,164 s each on 32 vCPUs (AMD EPYC).", "PBEsol search for the perfect crystal's volume, in VASP (4 atoms): 29 s on 16 vCPUs (Intel Xeon).", "PBEsol single points on r²SCAN's structures, in VASP, 3 runs (192 atoms): 880 to 942 s each on 32 vCPUs (AMD EPYC, Intel Xeon)."]}